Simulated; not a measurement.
{"formula": "LaPtGa2Ge", "space_group": "I4mm", "property": "Bader charges", "method": {"name": "r²SCAN, with Bader's analysis of the density", "program": "our DFT code", "known_error": "In our tests on over 100 crystals, our DFT code's and VASP's mean charges of an element differed by 0.01 e in the median, and by about 0.3 e at most, in perchlorates, where our DFT code's match a calculation with all the electrons."}, "notes": ["A Bader charge is not an oxidation state: in a salt it's usually smaller, and in an alloy it also counts how the atoms share the space.", "Our own script averages the atoms' charges, and gives any maximum of the density on a bond between two like atoms of a non-metal or metalloid to those atoms.", "Electrons between the atoms, as in an electride, count as an atom's unless the density has a maximum there.", "The values leave out spin–orbit coupling."], "structure": {"cell": {"a": 4.372, "c": 10.539}, "sites": [["La", "2a", 0, 0, 0], ["Pt", "2a", 0, 0, 0.3484], ["Ga", "4b", 0, 0.5, 0.238], ["Ge", "2a", 0, 0, 0.58]], "relaxed_in": "r²SCAN", "starting_structure": "a guess, made by putting other elements into another crystal's structure, and relaxing or resizing it with learned potentials"}, "values": {"mean_charges_e": {"La": 1.56, "Pt": -1.49, "Ga": 0.28, "Ge": -0.62}, "mean_basin_volumes_Å3": {"La": 22.1, "Pt": 25.1, "Ga": 16.1, "Ge": 21.3}}, "ground_state": {"method": "r²SCAN", "program": "our DFT code", "energy_above_hull_meV_per_atom": 0, "magnetic_order": "none"}, "run_times": {"this_property": ["Our DFT code, r²SCAN single point with Bader charges (5 atoms, 864 k-points): 20 s on 4 vCPUs (AMD EPYC)."]}}